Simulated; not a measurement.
{"material": "P2₁/m Pt₆Si₅(001) on F-43m GaN(110)", "family": "metals on semiconductors and insulators", "design": {"substrate": "GaN F-43m", "film": "Pt6Si5", "fit": 1}, "method": "One abrupt interface between two stoichiometric slabs in vacuum, at 0 K, with the film strained to the substrate. Indices are on the axes of each space group's standard setting. Each crystal was relaxed beforehand in r²SCAN+rVV10 in VASP. The learned potential PET-MAD ranked its faces and endings, and with D3 chose the arrangement, and but for magnetic metals and some other magnets set the film's thinning and inner displacements and each slab's far face, which DFT holds as they are. r²SCAN+rVV10 in our DFT code (PAW, 480 eV, dipole correction) relaxed up to 6 Å on each side of the interface, and the same atoms of each slab alone, for up to three pairs of endings. The values are those of the pair with the highest work of separation less the cost of its two cuts, which is the potential's less what the bare slabs gain in DFT. Band edges are those of the unstrained bulk crystals in HSE06, plus any spin–orbit shift from r²SCAN in VASP, lined up by the atoms' potentials in each slab's middle, and followed to the interface along any field there.", "check_against_measurements": {"summary": "The barriers were compared with published measurements on 249 pairs, whatever face was measured and with a pair's two barriers related by its measured gap, and were 0.45 eV off for electrons and 0.53 for holes (root mean square), with the largest misses on wide gaps. Their differences between two substrates under one metal beat predicting none, though for electrons only narrowly without the gaps of over 5 eV, but those between two metals on one substrate didn't: they were 0.44 eV off against 0.38, though 70% of those measured at 0.2 eV or more had the right sign. The works were compared with those of 62 pairs, mostly from liquid drops on ceramics or glass and then raised by 28% (the median by which the solid metals' calculated surface energies exceed their liquids' measured surface tensions), and were 0.76 J/m² too high on average, most of all on nitrides, SiC and diamond, and their differences were worse than predicting none (1.04 against 0.54 J/m²). The dipole is unchecked. Where two metals' barriers were calculated to differ by 0.65 eV or more, the measured difference was typically a third of that, so a ranking of metals is the calculation's, and may not hold in real contacts. The 25 electron barriers that were calculated at 0.6 eV or less, with 1.5 eV or more for holes, were 0.5 eV too low on average. About a fifth of the library was added after this comparison: most of its magnets, ordered alloys and semimetals, every crystal of over 24 atoms, and those with Pr, Nd or a noble gas. Eleven electron barriers with those metals, seven of them Cr's, were then 0.77 eV off, or 0.43 without Cr on BN, which was 2.2 eV too low. Three more were stopped unfinished.", "properties": {"electron barrier": {"bar": "missed, with an error in a change of substrate of 0.63 eV, against a bar of 0.40 and 1.31 for predicting no change", "least_change_taken_as_resolved": "0.65 eV"}, "hole barrier": {"bar": "missed, with an error in a change of substrate of 0.80 eV, against a bar of 0.40 and 1.71 for predicting no change", "least_change_taken_as_resolved": "0.8 eV"}}, "failed": {"a barrier's change between two metals on one substrate": "an error of 0.44 eV, against a bar of 0.40 and 0.38 for predicting no change", "work of separation": "an error in a change of 1.04 J/m², against a bar of 0.45 and 0.54 for predicting no change"}}, "known_limit": "Against measurements of liquid metals on crystals with a gap, this method's works of separation did worse than predicting no change. They are those of ideal, clean faces, and can be many times the measured ones, above all on diamond, SiC and nitrides. Our DFT code often warns that a k-mesh, which is shifted off Γ, lacks the crystal's symmetry. For 107 bulk crystals with that warning, the HSE06 gaps were within 0.1 eV of VASP's. Its effect on the slabs is untested.", "warnings": ["Nothing tests how far the two crystals would react in time, or whether this interface could be grown. Other faces, endings or oxygen contents can give very different values."], "caution": "Some of these results are doubtful; see the notes after them.", "substrate": {"formula": "GaN", "space_group": "F-43m", "lattice_lengths_A": [4.497, 4.497, 4.497], "face": "(110)", "cells_in_the_ending": 1, "outer_planes_before_relaxing": "GaN, GaN at 1.6 Å", "on_the_relaxed_bare_face": "each element's outermost atom lies at a depth of 0.0 Å for N and 0.2 Å for Ga", "hse06_gap_eV": 3.0, "r2scan_rvv10_gap_without_spin_orbit_coupling_eV": 2.14, "spin_orbit_coupling_included": true, "bare_ionisation_energy_eV": 6.66, "bare_electron_affinity_eV": 3.66}, "film": {"formula": "Pt6Si5", "space_group": "P2_1/m", "lattice_lengths_A": [6.174, 3.518, 15.455], "face": "(001)", "cells_in_the_ending": 1, "outer_planes_before_relaxing": "Si, PtSi at 0.8 Å, Pt₂ at 2.5 Å", "on_the_relaxed_bare_face": "each element's outermost atom lies at a depth of 0.0 Å for Si and 0.7 Å for Pt", "note": "The lattice lengths are the unstrained crystal's, and the bare levels the strained film's.", "bare_work_function_eV": 4.97}, "fit": "4 cells of Pt₆Si₅(001) on 6 of GaN(110), with [100] along [1-10], in 85.8 Å² and 232 atoms; the film is strained by +3.0% and −4.1% in the plane and +0.7% along its normal", "values": {"electron_barrier_eV": 0.52, "hole_barrier_eV": 2.49, "work_of_separation_J_per_m2": 2.49, "shortest_distance_across_A": 1.79, "interface_dipole_eV": 0.8}, "standard_errors": {}, "definitions": {"electron_barrier_eV": "The substrate's conduction edge less the Fermi level.", "hole_barrier_eV": "The Fermi level less the substrate's valence edge.", "work_of_separation_J_per_m2": "The energy to part the interface into two relaxed slabs, with the film still strained.", "shortest_distance_across_A": "The shortest distance between an atom of the substrate and one of the film.", "interface_dipole_eV": "How far joining raises the film's levels against the substrate's, from where a common vacuum level puts them."}, "search": ["the learned potential PET-MAD, with D3's dispersion, relaxed 48 placings of 3 pairs of endings, and has a work of separation of 2.59 J/m² for this one", "GaN ends, before relaxing and in one cell of its face, in GaN, GaN at 1.6 Å", "Pt₆Si₅ ends, before relaxing and in one cell of its face, in Si, PtSi at 0.8 Å, Pt₂ at 2.5 Å"], "other_endings": ["in the same DFT with Pt₆Si₅ ending in Pt, PtSi at 0.4 Å, Si at 1.7 Å, PtSi at 2.6 Å, which ranks 0.20 J/m² behind: electron barrier 0.98 eV, hole barrier 2.02 eV, dipole +0.55 eV and work of separation 2.12 J/m², with a bare work function of 5.19 eV for Pt₆Si₅ and Si–N nearest across (its joined cell's furthest atom, of Si, moved 1.10 Å)", "in the same DFT with Pt₆Si₅ ending in PtSi, Pt at 0.4 Å, Pt at 2.0 Å, PtSi at 2.3 Å, which ranks 0.33 J/m² behind: electron barrier 0.95 eV, hole barrier 2.06 eV, dipole +0.56 eV and work of separation 2.20 J/m², with a bare work function of 5.17 eV for Pt₆Si₅ and Si–N nearest across (its joined cell's furthest atom, of Pt, moved 1.44 Å; less sure, for a rearranged joined cell)"], "bonding": "shortest distance across 1.79 Å (Si–N, the film's atom first); contacts within 1.17 times their covalent radii and 0.7 Å of both atoms' shortest: Si–N 7.0 per nm² at 1.79–1.85 Å, Pt–Ga 4.7 per nm² at 2.38–2.74 Å, Si–Ga 2.3 per nm² at 2.42–2.46 Å", "structure": {"cell_A": [[6.359, 0.0, 0.0], [0.0, 13.49, 0.0], [0.0, 0.0, 46.08]], "symbols": "Ga N Ga N Ga N Ga N Ga N Ga N Ga N Ga N Ga N Ga N Ga N Ga N Ga N Ga N Ga N Ga N Ga N Ga N Ga N Ga N Ga N Ga N Ga N Ga N Ga N Ga N Ga N Ga N Ga N Ga N Ga N Ga N Ga N Ga N Ga N Ga N Ga N Ga N Ga N Ga N Ga N Ga N Ga N Ga N Ga N Ga N Ga N Ga N Ga N Ga N Ga N Ga N Ga N Ga N Ga N Ga N Ga N Ga N Ga N Ga N Ga N Ga N Ga N Ga N Ga N Ga N Ga N Ga N Ga N Ga N Ga N Ga N Pt Si Pt Pt Si Pt Si Pt Si Pt Pt Si Si Pt Pt Si Si Pt Pt Si Pt Si Pt Si Pt Pt Si Pt Si Pt Si Pt Pt Si Si Pt Pt Si Si Pt Pt Si Pt Si Pt Si Pt Pt Si Pt Si Pt Si Pt Pt Si Si Pt Pt Si Si Pt Pt Si Pt Si Pt Si Pt Pt Si Pt Si Pt Si Pt Pt Si Si Pt Pt Si Si Pt Pt Si Pt Si", "substrate_atoms": 144, "positions_from_the_learned_potential_A": [[1.59, 2.47, 6.76], [3.18, 3.36, 6.54], [0.0, 0.02, 8.09], [1.59, 1.12, 8.13], [1.59, 2.26, 9.75], [0.0, 3.38, 9.72], [0.0, 0.0, 11.31], [1.59, 1.12, 11.31], [1.59, 2.25, 12.9], [0.0, 3.37, 12.9], [3.18, 0.0, 14.49], [1.59, 1.12, 14.49], [1.59, 2.25, 16.08], [3.18, 3.37, 16.08], [0.0, 0.0, 17.67], [1.59, 1.12, 17.67], [1.59, 2.27, 19.22], [6.36, 3.39, 19.26], [6.35, 0.02, 20.76], [1.59, 1.1, 20.77], [1.62, 2.2, 22.32], [6.36, 3.25, 22.32], [0.1, 0.03, 23.95], [1.7, 1.18, 24.0], [1.59, 6.96, 6.76], [3.18, 7.86, 6.54], [0.0, 4.51, 8.09], [1.59, 5.61, 8.13], [1.59, 6.75, 9.75], [0.0, 7.88, 9.72], [0.0, 4.5, 11.31], [1.59, 5.62, 11.31], [1.59, 6.74, 12.9], [0.0, 7.87, 12.9], [3.18, 4.5, 14.49], [1.59, 5.62, 14.49], [1.59, 6.74, 16.08], [3.18, 7.87, 16.08], [0.0, 4.5, 17.67], [1.59, 5.62, 17.67], [1.59, 6.74, 19.26], [6.36, 7.87, 19.29], [6.36, 4.51, 20.83], [1.58, 5.65, 20.9], [1.57, 6.75, 22.52], [6.33, 7.89, 22.57], [6.33, 4.24, 23.91], [1.54, 5.44, 23.97], [1.59, 11.46, 6.76], [3.18, 12.35, 6.54], [0.0, 9.01, 8.09], [1.59, 10.11, 8.13], [1.59, 11.25, 9.75], [0.0, 12.38, 9.72], [0.0, 8.99, 11.31], [1.59, 10.12, 11.31], [1.59, 11.24, 12.9], [0.0, 12.37, 12.9], [3.18, 8.99, 14.49], [1.59, 10.12, 14.49], [1.59, 11.24, 16.08], [3.18, 12.37, 16.08], [0.0, 8.99, 17.67], [1.59, 10.12, 17.67], [1.59, 11.22, 19.24], [6.36, 12.34, 19.24], [6.35, 8.97, 20.89], [1.59, 10.09, 20.84], [1.6, 11.34, 22.29], [0.0, 12.43, 22.37], [6.32, 9.15, 24.11], [1.59, 10.37, 23.94], [4.77, 2.47, 6.76], [0.0, 3.36, 6.54], [3.18, 0.02, 8.09], [4.77, 1.12, 8.13], [4.77, 2.26, 9.75], [3.18, 3.38, 9.72], [3.18, 0.0, 11.31], [4.77, 1.12, 11.31], [4.77, 2.25, 12.9], [3.18, 3.37, 12.9], [6.36, 0.0, 14.49], [4.77, 1.12, 14.49], [4.77, 2.25, 16.08], [6.36, 3.37, 16.08], [3.18, 0.0, 17.67], [4.77, 1.12, 17.67], [4.77, 2.27, 19.23], [3.18, 3.39, 19.26], [3.18, 0.02, 20.76], [4.77, 1.12, 20.81], [4.74, 2.2, 22.4], [3.18, 3.31, 22.32], [3.21, 13.39, 24.03], [4.76, 1.15, 24.07], [4.77, 6.96, 6.76], [0.0, 7.86, 6.54], [3.18, 4.51, 8.09], [4.77, 5.61, 8.13], [4.77, 6.75, 9.75], [3.18, 7.88, 9.72], [3.18, 4.5, 11.31], [4.77, 5.62, 11.31], [4.77, 6.74, 12.9], [3.18, 7.87, 12.9], [6.36, 4.5, 14.49], [4.77, 5.62, 14.49], [4.77, 6.74, 16.08], [6.36, 7.87, 16.08], [3.18, 4.5, 17.67], [4.77, 5.62, 17.67], [4.77, 6.74, 19.28], [3.18, 7.86, 19.28], [3.18, 4.53, 20.84], [4.77, 5.65, 20.93], [4.74, 6.71, 22.6], [3.18, 7.87, 22.51], [3.07, 4.15, 24.05], [4.63, 5.33, 24.12], [4.77, 11.46, 6.76], [0.0, 12.35, 6.54], [3.18, 9.01, 8.09], [4.77, 10.11, 8.13], [4.77, 11.25, 9.75], [3.18, 12.38, 9.72], [3.18, 8.99, 11.31], [4.77, 10.12, 11.31], [4.77, 11.24, 12.9], [3.18, 12.37, 12.9], [6.36, 8.99, 14.49], [4.77, 10.12, 14.49], [4.77, 11.24, 16.08], [6.36, 12.37, 16.08], [3.18, 8.99, 17.67], [4.77, 10.12, 17.67], [4.77, 11.22, 19.25], [3.18, 12.34, 19.24], [3.18, 8.97, 20.86], [4.77, 10.11, 20.87], [4.77, 11.32, 22.37], [3.19, 12.43, 22.34], [3.12, 9.09, 24.0], [4.68, 10.29, 24.05], [2.7, 5.08, 39.54], [4.32, 6.76, 39.52], [0.31, 6.76, 39.14], [4.92, 5.08, 37.54], [0.91, 5.08, 37.51], [2.54, 6.76, 37.2], [4.47, 6.77, 35.83], [6.12, 5.08, 35.01], [1.64, 6.77, 35.05], [4.32, 6.76, 33.43], [1.9, 5.07, 33.35], [5.86, 5.08, 32.52], [2.68, 6.78, 31.67], [5.02, 6.68, 30.7], [1.19, 5.06, 30.66], [3.51, 4.96, 29.64], [0.24, 6.64, 28.82], [4.33, 6.43, 27.94], [1.77, 5.07, 27.91], [5.01, 5.38, 25.87], [5.97, 7.55, 26.07], [1.29, 5.81, 25.68], [2.7, 1.7, 39.54], [4.32, 3.39, 39.52], [0.31, 3.39, 39.14], [4.92, 1.71, 37.54], [0.91, 1.71, 37.51], [2.54, 3.39, 37.2], [4.47, 3.39, 35.83], [6.12, 1.71, 35.01], [1.64, 3.4, 35.05], [4.32, 3.39, 33.43], [1.9, 1.7, 33.35], [5.86, 1.71, 32.52], [2.68, 3.41, 31.67], [5.05, 3.34, 30.71], [1.22, 1.72, 30.58], [3.47, 1.8, 29.52], [0.26, 3.36, 28.75], [4.25, 3.43, 27.93], [1.77, 1.7, 27.73], [5.14, 1.46, 25.81], [0.07, 3.41, 26.23], [2.0, 2.33, 25.36], [2.7, 11.82, 39.54], [4.32, 0.02, 39.52], [0.31, 0.02, 39.14], [4.92, 11.82, 37.54], [0.91, 11.82, 37.51], [2.54, 0.02, 37.2], [4.47, 0.02, 35.83], [6.12, 11.82, 35.01], [1.64, 0.02, 35.05], [4.32, 0.01, 33.43], [1.9, 11.81, 33.35], [5.86, 11.82, 32.52], [2.68, 0.03, 31.67], [5.01, 0.15, 30.64], [1.16, 11.88, 30.69], [3.55, 12.0, 29.64], [0.25, 0.08, 28.67], [4.31, 0.35, 27.82], [1.92, 11.99, 27.96], [4.4, 11.41, 25.43], [6.25, 12.69, 26.2], [1.82, 11.46, 25.38], [2.7, 8.45, 39.54], [4.32, 10.14, 39.52], [0.31, 10.14, 39.14], [4.92, 8.45, 37.54], [0.91, 8.45, 37.51], [2.54, 10.14, 37.2], [4.47, 10.14, 35.83], [6.12, 8.45, 35.01], [1.64, 10.14, 35.05], [4.32, 10.13, 33.43], [1.9, 8.44, 33.35], [5.86, 8.45, 32.52], [2.68, 10.15, 31.67], [4.97, 10.22, 30.6], [1.13, 8.46, 30.73], [3.64, 8.41, 29.81], [0.51, 10.2, 29.0], [4.51, 10.82, 27.74], [2.0, 8.19, 28.2], [4.1, 8.68, 27.0], [0.51, 9.95, 26.68], [1.98, 8.1, 25.86]], "relaxed_positions_A": [[1.59, 2.47, 6.76], [3.18, 3.36, 6.54], [0.0, 0.02, 8.09], [1.59, 1.12, 8.13], [1.59, 2.26, 9.75], [0.0, 3.38, 9.72], [0.0, 0.0, 11.31], [1.59, 1.12, 11.31], [1.59, 2.25, 12.9], [0.0, 3.37, 12.9], [3.18, 0.0, 14.49], [1.59, 1.12, 14.49], [1.59, 2.25, 16.08], [3.18, 3.37, 16.08], [0.0, 0.0, 17.67], [1.59, 1.12, 17.67], [1.59, 2.28, 19.23], [6.36, 3.39, 19.25], [6.34, 0.02, 20.77], [1.58, 1.1, 20.76], [1.63, 2.19, 22.33], [6.36, 3.25, 22.33], [0.13, -0.01, 23.97], [1.74, 1.16, 23.99], [1.59, 6.96, 6.76], [3.18, 7.86, 6.54], [0.0, 4.51, 8.09], [1.59, 5.61, 8.13], [1.59, 6.75, 9.75], [0.0, 7.88, 9.72], [0.0, 4.5, 11.31], [1.59, 5.62, 11.31], [1.59, 6.74, 12.9], [0.0, 7.87, 12.9], [3.18, 4.5, 14.49], [1.59, 5.62, 14.49], [1.59, 6.74, 16.08], [3.18, 7.87, 16.08], [0.0, 4.5, 17.67], [1.59, 5.62, 17.67], [1.59, 6.74, 19.28], [6.36, 7.87, 19.28], [6.35, 4.51, 20.85], [1.58, 5.65, 20.9], [1.56, 6.74, 22.55], [6.32, 7.89, 22.56], [6.32, 4.21, 23.94], [1.54, 5.42, 23.98], [1.59, 11.46, 6.76], [3.18, 12.35, 6.54], [0.0, 9.01, 8.09], [1.59, 10.11, 8.13], [1.59, 11.25, 9.75], [0.0, 12.38, 9.72], [0.0, 8.99, 11.31], [1.59, 10.12, 11.31], [1.59, 11.24, 12.9], [0.0, 12.37, 12.9], [3.18, 8.99, 14.49], [1.59, 10.12, 14.49], [1.59, 11.24, 16.08], [3.18, 12.37, 16.08], [0.0, 8.99, 17.67], [1.59, 10.12, 17.67], [1.59, 11.22, 19.24], [6.35, 12.34, 19.23], [6.35, 8.96, 20.9], [1.59, 10.08, 20.82], [1.6, 11.33, 22.3], [-0.0, 12.42, 22.36], [6.29, 9.16, 24.12], [1.57, 10.34, 23.91], [4.77, 2.47, 6.76], [0.0, 3.36, 6.54], [3.18, 0.02, 8.09], [4.77, 1.12, 8.13], [4.77, 2.26, 9.75], [3.18, 3.38, 9.72], [3.18, 0.0, 11.31], [4.77, 1.12, 11.31], [4.77, 2.25, 12.9], [3.18, 3.37, 12.9], [6.36, 0.0, 14.49], [4.77, 1.12, 14.49], [4.77, 2.25, 16.08], [6.36, 3.37, 16.08], [3.18, 0.0, 17.67], [4.77, 1.12, 17.67], [4.76, 2.28, 19.25], [3.18, 3.4, 19.25], [3.18, 0.02, 20.76], [4.76, 1.12, 20.8], [4.75, 2.19, 22.42], [3.18, 3.3, 22.31], [3.25, 13.38, 24.04], [4.8, 1.13, 24.08], [4.77, 6.96, 6.76], [0.0, 7.86, 6.54], [3.18, 4.51, 8.09], [4.77, 5.61, 8.13], [4.77, 6.75, 9.75], [3.18, 7.88, 9.72], [3.18, 4.5, 11.31], [4.77, 5.62, 11.31], [4.77, 6.74, 12.9], [3.18, 7.87, 12.9], [6.36, 4.5, 14.49], [4.77, 5.62, 14.49], [4.77, 6.74, 16.08], [6.36, 7.87, 16.08], [3.18, 4.5, 17.67], [4.77, 5.62, 17.67], [4.77, 6.74, 19.3], [3.18, 7.86, 19.27], [3.18, 4.53, 20.86], [4.77, 5.65, 20.94], [4.74, 6.69, 22.65], [3.17, 7.86, 22.51], [3.06, 4.12, 24.06], [4.63, 5.28, 24.13], [4.77, 11.46, 6.76], [0.0, 12.35, 6.54], [3.18, 9.01, 8.09], [4.77, 10.11, 8.13], [4.77, 11.25, 9.75], [3.18, 12.38, 9.72], [3.18, 8.99, 11.31], [4.77, 10.12, 11.31], [4.77, 11.24, 12.9], [3.18, 12.37, 12.9], [6.36, 8.99, 14.49], [4.77, 10.12, 14.49], [4.77, 11.24, 16.08], [6.36, 12.37, 16.08], [3.18, 8.99, 17.67], [4.77, 10.12, 17.67], [4.77, 11.22, 19.26], [3.18, 12.34, 19.23], [3.18, 8.96, 20.88], [4.77, 10.1, 20.87], [4.76, 11.31, 22.39], [3.19, 12.43, 22.33], [3.09, 9.07, 24.02], [4.64, 10.29, 24.06], [2.72, 5.1, 39.57], [4.34, 6.79, 39.54], [0.33, 6.79, 39.16], [4.94, 5.1, 37.56], [0.92, 5.1, 37.53], [2.56, 6.79, 37.23], [4.49, 6.79, 35.85], [6.13, 5.1, 35.03], [1.65, 6.79, 35.07], [4.34, 6.78, 33.46], [1.92, 5.09, 33.38], [5.88, 5.1, 32.55], [2.7, 6.8, 31.7], [5.05, 6.71, 30.73], [1.21, 5.07, 30.68], [3.53, 4.98, 29.69], [0.32, 6.65, 28.86], [4.42, 6.48, 28.0], [1.81, 5.07, 27.91], [5.0, 5.33, 25.93], [5.94, 7.53, 25.99], [1.27, 5.8, 25.71], [2.72, 1.73, 39.57], [4.34, 3.41, 39.54], [0.33, 3.41, 39.16], [4.94, 1.73, 37.56], [0.92, 1.73, 37.53], [2.56, 3.41, 37.23], [4.49, 3.42, 35.85], [6.13, 1.73, 35.03], [1.65, 3.42, 35.07], [4.34, 3.41, 33.46], [1.92, 1.72, 33.38], [5.88, 1.73, 32.55], [2.7, 3.43, 31.7], [5.07, 3.34, 30.74], [1.24, 1.74, 30.6], [3.51, 1.82, 29.51], [0.3, 3.37, 28.77], [4.32, 3.54, 27.97], [1.83, 1.74, 27.75], [5.19, 1.42, 25.85], [0.1, 3.39, 26.24], [2.0, 2.32, 25.37], [2.72, 11.84, 39.57], [4.34, 0.04, 39.54], [0.33, 0.04, 39.16], [4.94, 11.85, 37.56], [0.92, 11.84, 37.53], [2.56, 0.04, 37.23], [4.49, 0.04, 35.85], [6.13, 11.85, 35.03], [1.65, 0.05, 35.07], [4.34, 0.03, 33.46], [1.92, 11.84, 33.38], [5.88, 11.84, 32.55], [2.7, 0.06, 31.7], [5.02, 0.18, 30.66], [1.16, 11.9, 30.72], [3.57, 12.03, 29.64], [0.28, 0.11, 28.68], [4.33, 0.34, 27.83], [1.89, 11.98, 28.0], [4.33, 11.41, 25.48], [6.24, 12.66, 26.19], [1.79, 11.38, 25.42], [2.72, 8.47, 39.57], [4.34, 10.16, 39.54], [0.33, 10.16, 39.16], [4.94, 8.47, 37.56], [0.92, 8.47, 37.53], [2.56, 10.16, 37.23], [4.49, 10.16, 35.85], [6.13, 8.47, 35.03], [1.65, 10.16, 35.07], [4.34, 10.15, 33.46], [1.92, 8.46, 33.38], [5.88, 8.47, 32.55], [2.7, 10.17, 31.7], [5.0, 10.25, 30.62], [1.14, 8.49, 30.75], [3.68, 8.44, 29.83], [0.5, 10.24, 29.02], [4.48, 10.78, 27.78], [2.01, 8.27, 28.24], [4.15, 8.65, 27.05], [0.45, 9.91, 26.7], [1.93, 8.1, 25.91]], "largest_force_eV_per_A": 0.068}, "notes_on_the_results": {"warnings": ["The crystals have begun to react or mix, and the values include that. These atoms have lost at least half of their shortest bonds to their own crystal, and are bonded to the other: 1 Si of Pt₆Si₅ (from Pt to N).", "Alone, the slab of Pt₆Si₅ has rearranged, moving an atom of Si by 1.7 Å. Its bare levels are that slab's, and the work is measured against it."]}, "run_times": ["structure search with the learned potential PET-MAD and D3 (232 atoms): 667 s on 16 vCPUs (AMD EPYC).", "r²SCAN+rVV10 potentials and edges of a bulk crystal in our DFT code (2 atoms): 6 s on 16 vCPUs (AMD EPYC).", "HSE06 band edges of a bulk crystal in our DFT code (2 atoms): 4 s on 16 vCPUs (AMD EPYC).", "r²SCAN+rVV10 relaxation of a slab in our DFT code, 7 runs (88 to 232 atoms): 130 to 1,768 s each on 16 vCPUs (AMD EPYC, Intel Xeon).", "r²SCAN+rVV10 single point of a slab in our DFT code, 3 runs (232 atoms): 562 to 841 s each on 60 vCPUs (Intel Xeon).", "r²SCAN+rVV10 single point of a slab in our DFT code, 4 runs (88 to 144 atoms): 81 to 429 s each on 16 vCPUs (AMD EPYC, Intel Xeon)."]}